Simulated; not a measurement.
{"material": "Cmce LaOS(110) on P-3m1 Pr₂O₂Se(0001)", "family": "junctions of semiconductors and insulators", "design": {"substrate": "Pr2O2Se", "film": "LaOS", "fit": 1}, "method": "One abrupt interface between two stoichiometric slabs in vacuum, at 0 K, with the film strained to the substrate. Indices are on the axes of each space group's standard setting. Each crystal was relaxed beforehand in r²SCAN+rVV10 in VASP. The learned potential PET-MAD ranked its faces and endings, and with D3 chose the arrangement, and but for magnetic metals and some other magnets set the film's thinning and inner displacements and each slab's far face, which DFT holds as they are. r²SCAN+rVV10 in our DFT code (PAW, 480 eV, dipole correction) relaxed up to 6 Å on each side of the interface, and the same atoms of each slab alone, for up to three pairs of endings. The values are those of the pair with the highest work of separation less the cost of its two cuts, which is the potential's less what the bare slabs gain in DFT. Band edges are those of the unstrained bulk crystals in HSE06, plus any spin–orbit shift from r²SCAN in VASP, lined up by the atoms' potentials in each slab's middle, and followed to the interface along any field there.", "check_against_measurements": {"summary": "The valence offsets were compared with published measurements on 103 pairs, whatever face was measured, and the conduction offsets on 40, many of them derived from measured gaps. They were 0.91 and 0.93 eV off (root mean square). Half of the valence offsets were within 0.38 eV, but 19 missed by over 1 eV, and the worst by 3.9 eV. Sorted afterwards, those with a face that is said to be made neutral by a partly filled plane, or with a warning of a field, did no better than predicting no change, and those with a gap of over 6 eV were about 1.2 eV off. The work and the dipole are unchecked. About a fifth of the library was added after this comparison: most of its magnets, ordered alloys and semimetals, every crystal of over 24 atoms, and those with Pr, Nd or a noble gas.", "properties": {"valence offset": {"bar": "missed, with a mean error in a change of 0.92 eV, against a bar of 0.35 and 1.76 for predicting no change", "least_change_taken_as_resolved": "0.95 eV"}, "conduction offset": {"bar": "missed, with a mean error in a change of 0.70 eV, against a bar of 0.35 and 1.42 for predicting no change", "least_change_taken_as_resolved": "0.95 eV"}}}, "known_limit": "Our DFT code often warns that a k-mesh, which is shifted off Γ, lacks the crystal's symmetry. For 107 bulk crystals with that warning, the HSE06 gaps were within 0.1 eV of VASP's. Its effect on the slabs is untested.", "warnings": ["The 4f electrons of Pr are held in the core, as for a trivalent atom, by pslibrary's PAW files with an added f projector that was set by agreement with VASP.", "In real Pr₂O₂Se, 4f levels can lie inside this gap, which may then be narrower, and neither code has them.", "Nothing tests how far the two crystals would react in time, or whether this interface could be grown. Other faces, endings or oxygen contents can give very different values."], "caution": "Some of these results are doubtful; see the notes after them.", "substrate": {"formula": "Pr2O2Se", "space_group": "P-3m1", "lattice_lengths_A": [4.028, 4.028, 7.082], "face": "(0001)", "cells_in_the_ending": 1, "outer_planes_before_relaxing": "O, Pr at 0.6 Å, Se at 2.7 Å", "on_the_relaxed_bare_face": "each element's outermost atom lies at a depth of 0.0 Å for O, 0.6 Å for Pr and 2.6 Å for Se", "hse06_gap_eV": 3.0, "r2scan_rvv10_gap_without_spin_orbit_coupling_eV": 2.47, "spin_orbit_coupling_included": true, "bare_ionisation_energy_eV": 4.85, "bare_electron_affinity_eV": 1.85}, "film": {"formula": "LaOS", "space_group": "Cmce", "lattice_lengths_A": [13.189, 5.927, 5.923], "face": "(110)", "cells_in_the_ending": 1, "outer_planes_before_relaxing": "LaS, O₂ at 0.9 Å, LaS at 1.6 Å, LaS at 2.8 Å", "on_the_relaxed_bare_face": "each element's outermost atom lies at a depth of 0.0 Å for S, 0.3 Å for La and 1.0 Å for O", "note": "The lattice lengths are the unstrained crystal's, and the bare levels the strained film's.", "hse06_gap_eV": 2.51, "r2scan_rvv10_gap_without_spin_orbit_coupling_eV": 1.82, "spin_orbit_coupling_included": true, "bare_ionisation_energy_eV": 3.66, "bare_electron_affinity_eV": 1.15}, "fit": "2 cells of LaOS(110) on 6 of Pr₂O₂Se(0001), with [1-10] along [1-100], in 84.3 Å² and 174 atoms; the film is strained by +2.0% and −3.5% in the plane and +0.9% along its normal", "values": {"valence_offset_eV": 0.49, "conduction_offset_eV": 0.0, "work_of_separation_J_per_m2": 0.82, "shortest_distance_across_A": 2.32, "interface_dipole_eV": -0.7, "alignment": "between types I and II, as the two conduction edges are nearly level"}, "standard_errors": {}, "definitions": {"valence_offset_eV": "The film's valence edge less the substrate's.", "conduction_offset_eV": "The film's conduction edge less the substrate's.", "work_of_separation_J_per_m2": "The energy to part the interface into two relaxed slabs, with the film still strained.", "shortest_distance_across_A": "The shortest distance between an atom of the substrate and one of the film.", "interface_dipole_eV": "How far joining raises the film's levels against the substrate's, from where a common vacuum level puts them."}, "search": ["the learned potential PET-MAD, with D3's dispersion, relaxed 32 placings, and has a work of separation of 0.91 J/m² for this one", "Pr₂O₂Se ends, before relaxing and in one cell of its face, in O, Pr at 0.6 Å, Se at 2.7 Å", "LaOS ends, before relaxing and in one cell of its face, in LaS, O₂ at 0.9 Å, LaS at 1.6 Å, LaS at 2.8 Å", "the potential has no spin, and was given La in place of Pr"], "other_endings": [], "bonding": "shortest distance across 2.32 Å (O–Pr, the film's atom first); contacts within 1.17 times their covalent radii and 0.7 Å of both atoms' shortest: O–Pr 3.6 per nm² at 2.32–3.08 Å, La–O 4.7 per nm² at 2.34–2.92 Å, S–Pr 2.4 per nm² at 2.91–3.17 Å", "structure": {"cell_A": [[0.0, 6.977, 0.0], [-12.085, 0.0, 0.0], [0.0, 0.0, 53.76]], "symbols": "O Pr Se Pr O O Pr Se Pr O O Pr Se Pr O O Pr Se Pr O O Pr Se Pr O O Pr Se Pr O O Pr Se Pr O O Pr Se Pr O O Pr Se Pr O O Pr Se Pr O O Pr Se Pr O O Pr Se Pr O O Pr Se Pr O O Pr Se Pr O O Pr Se Pr O O Pr Se Pr O O Pr Se Pr O O Pr Se Pr O La S O O S La La S O O S La La S O O S La La S O O S La La S O O S La La S O O S La La S O O S La La S O O S La La S O O S La La S O O S La La S O O S La La S O O S La La S O O S La La S O O S La", "substrate_atoms": 90, "positions_from_the_learned_potential_A": [[-8.06, 2.32, 7.18], [-6.05, 1.16, 7.74], [-8.06, 0.0, 9.83], [-8.06, 2.33, 11.92], [-6.04, 1.16, 12.54], [-8.06, 2.33, 14.32], [-6.04, 1.16, 14.93], [-8.06, -0.0, 16.97], [-8.06, 2.33, 19.01], [-6.04, 1.16, 19.62], [-8.06, 2.33, 21.4], [-6.04, 1.17, 22.03], [-8.1, 0.01, 24.05], [-8.03, 2.29, 26.15], [-6.35, 0.93, 27.11], [-10.07, 5.81, 7.18], [-8.06, 4.65, 7.74], [-10.07, 3.49, 9.83], [-10.07, 5.81, 11.92], [-8.06, 4.65, 12.54], [-10.07, 5.81, 14.32], [-8.06, 4.65, 14.93], [-10.07, 3.49, 16.97], [-10.07, 5.81, 19.01], [-8.06, 4.65, 19.62], [-10.07, 5.81, 21.4], [-8.06, 4.65, 22.05], [-10.1, 3.52, 24.1], [-10.05, 5.83, 26.22], [-8.1, 4.67, 26.73], [-4.03, 2.32, 7.18], [-2.02, 1.16, 7.74], [-4.03, 0.0, 9.83], [-4.03, 2.33, 11.92], [-2.01, 1.16, 12.54], [-4.03, 2.33, 14.32], [-2.01, 1.16, 14.93], [-4.03, -0.0, 16.97], [-4.03, 2.33, 19.01], [-2.01, 1.16, 19.62], [-4.03, 2.33, 21.4], [-2.02, 1.18, 22.05], [-3.99, 0.08, 24.16], [-4.35, 2.25, 27.53], [-1.15, 0.6, 27.29], [-6.04, 5.81, 7.18], [-4.03, 4.65, 7.74], [-6.04, 3.49, 9.83], [-6.04, 5.81, 11.92], [-4.03, 4.65, 12.54], [-6.04, 5.81, 14.32], [-4.03, 4.65, 14.93], [-6.04, 3.49, 16.97], [-6.04, 5.81, 19.01], [-4.03, 4.65, 19.62], [-6.04, 5.81, 21.4], [-4.03, 4.64, 22.07], [-6.06, 3.44, 24.04], [-6.07, 5.85, 25.93], [-5.34, 4.2, 27.25], [-0.0, 2.32, 7.18], [-10.07, 1.16, 7.74], [-0.0, 0.0, 9.83], [-0.0, 2.33, 11.92], [-10.07, 1.16, 12.54], [-0.0, 2.33, 14.32], [-10.07, 1.16, 14.93], [0.0, 0.0, 16.97], [-0.0, 2.33, 19.01], [-10.07, 1.16, 19.62], [-0.0, 2.33, 21.4], [-10.06, 1.18, 22.02], [-12.03, 0.05, 24.06], [-11.92, 2.22, 26.35], [-9.95, 1.16, 26.52], [-2.02, 5.81, 7.18], [-0.0, 4.65, 7.74], [-2.02, 3.49, 9.83], [-2.01, 5.81, 11.92], [-0.0, 4.65, 12.54], [-2.01, 5.81, 14.32], [-0.0, 4.65, 14.93], [-2.01, 3.49, 16.97], [-2.01, 5.81, 19.01], [-0.0, 4.65, 19.62], [-2.01, 5.81, 21.4], [-0.01, 4.64, 22.05], [-2.04, 3.4, 24.26], [-1.84, 5.94, 25.9], [-0.07, 4.64, 26.87], [-7.16, 1.1, 46.3], [-11.01, 6.02, 46.58], [-11.79, 2.56, 45.63], [-8.51, 2.63, 45.56], [-9.51, 6.36, 45.14], [-7.1, 4.3, 44.78], [-10.15, 2.24, 43.97], [-0.37, 0.06, 43.66], [-11.67, 3.84, 43.02], [-8.64, 3.88, 42.96], [-7.92, 0.62, 42.31], [-10.16, 5.47, 42.09], [-7.15, 3.38, 41.18], [-10.94, 1.25, 40.94], [-11.67, 4.99, 40.31], [-8.65, 5.02, 40.25], [-9.39, 1.77, 39.61], [-7.13, 6.62, 39.38], [-10.15, 4.55, 38.45], [-0.32, 2.42, 38.22], [-11.68, 6.16, 37.58], [-8.65, 6.18, 37.52], [-7.92, 2.95, 36.89], [-10.17, 0.82, 36.65], [-7.15, 5.72, 35.72], [-10.94, 3.59, 35.49], [-11.67, 0.35, 34.86], [-8.65, 0.38, 34.79], [-9.39, 4.12, 34.16], [-7.13, 1.99, 33.92], [-10.17, 6.89, 33.03], [-0.34, 4.72, 32.81], [-11.68, 1.52, 32.07], [-8.62, 1.53, 32.05], [-7.88, 5.33, 31.56], [-10.11, 3.04, 31.05], [-7.1, 1.05, 30.29], [-10.91, 5.87, 30.32], [-11.79, 2.69, 29.33], [-8.45, 2.72, 29.35], [-9.42, 6.5, 29.01], [-7.08, 4.4, 28.9], [-1.12, 1.1, 46.3], [-4.97, 6.02, 46.58], [-5.75, 2.56, 45.63], [-2.47, 2.63, 45.56], [-3.46, 6.36, 45.14], [-1.05, 4.3, 44.78], [-4.11, 2.24, 43.97], [-6.41, 0.06, 43.66], [-5.62, 3.84, 43.02], [-2.6, 3.88, 42.96], [-1.88, 0.62, 42.31], [-4.12, 5.47, 42.09], [-1.11, 3.38, 41.18], [-4.89, 1.25, 40.94], [-5.63, 4.99, 40.31], [-2.61, 5.02, 40.25], [-3.34, 1.77, 39.61], [-1.09, 6.62, 39.38], [-4.11, 4.55, 38.45], [-6.36, 2.42, 38.22], [-5.63, 6.16, 37.58], [-2.61, 6.18, 37.52], [-1.88, 2.95, 36.89], [-4.13, 0.82, 36.65], [-1.11, 5.72, 35.72], [-4.89, 3.59, 35.49], [-5.63, 0.35, 34.86], [-2.61, 0.38, 34.79], [-3.34, 4.12, 34.16], [-1.09, 1.99, 33.92], [-4.12, 6.9, 33.03], [-6.33, 4.74, 32.84], [-5.62, 1.52, 32.16], [-2.58, 1.57, 32.01], [-1.92, 5.38, 31.6], [-4.09, 3.16, 31.25], [-1.14, 1.08, 30.17], [-4.76, 5.96, 30.05], [-5.55, 2.61, 29.51], [-2.64, 2.86, 29.27], [-3.32, 6.53, 28.63], [-1.01, 4.46, 29.0]], "relaxed_positions_A": [[-8.06, 2.32, 7.18], [-6.05, 1.16, 7.74], [-8.06, 0.0, 9.83], [-8.06, 2.33, 11.92], [-6.04, 1.16, 12.54], [-8.06, 2.33, 14.32], [-6.04, 1.16, 14.93], [-8.06, 0.0, 16.97], [-8.06, 2.33, 19.01], [-6.04, 1.16, 19.62], [-8.06, 2.33, 21.4], [-6.04, 1.17, 22.01], [-8.1, 0.01, 24.0], [-8.0, 2.29, 26.05], [-6.34, 0.91, 27.03], [-10.07, 5.81, 7.18], [-8.06, 4.65, 7.74], [-10.07, 3.49, 9.83], [-10.07, 5.81, 11.92], [-8.06, 4.65, 12.54], [-10.07, 5.81, 14.32], [-8.06, 4.65, 14.93], [-10.07, 3.49, 16.97], [-10.07, 5.81, 19.01], [-8.06, 4.65, 19.62], [-10.07, 5.81, 21.4], [-8.05, 4.64, 22.02], [-10.08, 3.52, 24.05], [-10.06, 5.84, 26.14], [-8.09, 4.65, 26.65], [-4.03, 2.32, 7.18], [-2.02, 1.16, 7.74], [-4.03, 0.0, 9.83], [-4.03, 2.33, 11.92], [-2.01, 1.16, 12.54], [-4.03, 2.33, 14.32], [-2.01, 1.16, 14.93], [-4.03, 0.0, 16.97], [-4.03, 2.33, 19.01], [-2.01, 1.16, 19.62], [-4.03, 2.33, 21.4], [-2.02, 1.18, 22.01], [-4.0, 0.06, 24.13], [-4.36, 2.2, 27.52], [-1.17, 0.64, 27.23], [-6.04, 5.81, 7.18], [-4.03, 4.65, 7.74], [-6.04, 3.49, 9.83], [-6.04, 5.81, 11.92], [-4.03, 4.65, 12.54], [-6.04, 5.81, 14.32], [-4.03, 4.65, 14.93], [-6.04, 3.49, 16.97], [-6.04, 5.81, 19.01], [-4.03, 4.65, 19.62], [-6.04, 5.81, 21.4], [-4.03, 4.64, 22.04], [-6.05, 3.44, 23.98], [-6.09, 5.83, 25.84], [-5.35, 4.18, 27.2], [-0.0, 2.32, 7.18], [-10.07, 1.16, 7.74], [-0.0, 0.0, 9.83], [0.0, 2.33, 11.92], [-10.07, 1.16, 12.54], [0.0, 2.33, 14.32], [-10.07, 1.16, 14.93], [0.0, 0.0, 16.97], [0.0, 2.33, 19.01], [-10.07, 1.16, 19.62], [0.0, 2.33, 21.4], [-10.06, 1.18, 21.99], [-12.02, 0.05, 24.01], [-11.92, 2.23, 26.26], [-9.95, 1.17, 26.47], [-2.02, 5.81, 7.18], [-0.0, 4.65, 7.74], [-2.02, 3.49, 9.83], [-2.01, 5.81, 11.92], [0.0, 4.65, 12.54], [-2.01, 5.81, 14.32], [0.0, 4.65, 14.93], [-2.01, 3.49, 16.97], [-2.01, 5.81, 19.01], [0.0, 4.65, 19.62], [-2.01, 5.81, 21.4], [0.0, 4.64, 22.02], [-2.02, 3.41, 24.21], [-1.83, 5.96, 25.8], [-0.06, 4.64, 26.79], [-7.16, 1.1, 46.29], [-11.01, 6.01, 46.57], [-11.79, 2.55, 45.62], [-8.51, 2.62, 45.55], [-9.5, 6.35, 45.13], [-7.09, 4.3, 44.78], [-10.15, 2.23, 43.96], [-0.37, 0.06, 43.65], [-11.66, 3.84, 43.02], [-8.64, 3.87, 42.95], [-7.92, 0.62, 42.3], [-10.16, 5.46, 42.08], [-7.15, 3.37, 41.17], [-10.93, 1.24, 40.93], [-11.67, 4.98, 40.3], [-8.65, 5.01, 40.24], [-9.38, 1.77, 39.6], [-7.13, 6.62, 39.37], [-10.15, 4.54, 38.44], [-0.32, 2.41, 38.21], [-11.67, 6.15, 37.58], [-8.65, 6.18, 37.51], [-7.92, 2.94, 36.88], [-10.17, 0.81, 36.64], [-7.15, 5.72, 35.72], [-10.93, 3.59, 35.48], [-11.67, 0.35, 34.85], [-8.65, 0.38, 34.78], [-9.38, 4.11, 34.15], [-7.13, 1.98, 33.91], [-10.16, 6.89, 33.01], [-0.35, 4.73, 32.8], [-11.68, 1.51, 32.06], [-8.62, 1.52, 32.04], [-7.87, 5.3, 31.53], [-10.12, 3.03, 31.02], [-7.12, 1.02, 30.26], [-10.9, 5.89, 30.27], [-11.78, 2.69, 29.3], [-8.45, 2.69, 29.36], [-9.4, 6.39, 28.93], [-7.08, 4.36, 28.83], [-1.11, 1.1, 46.29], [-4.96, 6.01, 46.57], [-5.75, 2.55, 45.62], [-2.47, 2.62, 45.55], [-3.46, 6.35, 45.13], [-1.05, 4.3, 44.78], [-4.11, 2.23, 43.96], [-6.41, 0.06, 43.65], [-5.62, 3.84, 43.02], [-2.59, 3.87, 42.95], [-1.87, 0.62, 42.3], [-4.12, 5.46, 42.08], [-1.1, 3.37, 41.17], [-4.89, 1.24, 40.93], [-5.62, 4.98, 40.3], [-2.61, 5.01, 40.24], [-3.34, 1.77, 39.6], [-1.09, 6.62, 39.37], [-4.11, 4.54, 38.44], [-6.36, 2.41, 38.21], [-5.63, 6.15, 37.58], [-2.6, 6.18, 37.51], [-1.87, 2.94, 36.88], [-4.12, 0.81, 36.64], [-1.1, 5.72, 35.72], [-4.89, 3.59, 35.48], [-5.62, 0.35, 34.85], [-2.61, 0.38, 34.78], [-3.34, 4.11, 34.15], [-1.09, 1.98, 33.91], [-4.11, 6.9, 33.01], [-6.33, 4.74, 32.81], [-5.62, 1.51, 32.15], [-2.58, 1.56, 31.99], [-1.91, 5.36, 31.56], [-4.1, 3.15, 31.21], [-1.15, 1.09, 30.12], [-4.75, 5.95, 29.99], [-5.55, 2.57, 29.48], [-2.64, 2.84, 29.22], [-3.31, 6.5, 28.55], [-0.99, 4.45, 28.93]], "largest_force_eV_per_A": 0.032}, "notes_on_the_results": {"warnings": ["The joined cell has rearranged, moving an atom of O in Pr₂O₂Se by 1.5 Å, and another search could end elsewhere."]}, "run_times": ["structure search with the learned potential PET-MAD and D3 (174 atoms): 213 s on 16 vCPUs (AMD EPYC).", "r²SCAN+rVV10 potentials and edges of a bulk crystal in our DFT code, 2 runs (5 to 12 atoms): 7 to 8 s each on 16 vCPUs (AMD EPYC).", "HSE06 band edges of a bulk crystal in our DFT code (5 atoms): 22 s on 16 vCPUs (AMD EPYC).", "HSE06 band edges of a bulk crystal in our DFT code (12 atoms): 12 s on 16 vCPUs (AMD EPYC).", "r²SCAN+rVV10 relaxation of a slab in our DFT code, 3 runs (84 to 174 atoms): 82 to 948 s each on 16 vCPUs (Intel Xeon).", "r²SCAN+rVV10 single point of a slab in our DFT code, 3 runs (84 to 174 atoms): 22 to 518 s each on 16 vCPUs (AMD EPYC, Intel Xeon)."]}